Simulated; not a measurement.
{"property": "energy of slip along a plane", "host": "ZnSe", "host_structure": "zinc-blende", "slip": "slip by 1/2[1 1 0] on (0 0 1)", "series": ["The slip by 1/2[1 1 0] on (0 0 1) in zinc-blende crystals", "Slip in zinc-blende ZnSe"], "definition": "It's the generalised stacking-fault energy: the excess over the perfect crystal, for each unit of area, as the crystal above a plane slips on that below. Its highest value is the unstable fault energy, and isn't a dislocation's Peierls barrier. On the straight path the atoms and the cell relax only along the normal. Its second half mirrors its first. No atom relaxes along the vector, and the plane keeps its smallest cell, so a lower route may exist. Where the plane has unlike gaps between its layers of atoms, the curve is for one of them, which the structure shows.", "method": "r²SCAN, with plane waves and PAW, in a leaning periodic cell of 16 atoms with no vacuum, and one slip plane in its 23 Å. The learned potential PET-MAD mapped 165 shifts, up to 1.4 Å to either side of the straight path. It found no route over 4% lower, and r²SCAN's top fell by under 2% when it was shaken and freed sideways. The plane waves faded out smoothly about a cutoff of 450 eV, with Gaussian smearing of 0.05 eV, and energies are taken to zero width. It was relaxed on 7×7×1 (generalised) k-points, and its energy is on 12×12×1. The DFT code's search for lower electronic states ran on each final structure, and included magnetic ones. HSE06, PBEsol and LDA repeated the highest points as single points on r²SCAN's structures, at 300, 300 and 300 eV. The structures were scaled by 0.994 for PBEsol and 0.983 for LDA, which brings the pure host to that functional's own volume. HSE06 took the coarser mesh, and its energies add r²SCAN's change from that to the finer one. There is no spin–orbit coupling, and no vibration or temperature. Neighbours are listed out to 2.99 Å, or to 1.22 times the nearest one's distance if that is more.", "known_errors": "The energy of slip hasn't been checked against measurements. Cells half as long again moved six curves' tops by 0.3% on average. A search on a wider grid, with about four times the points, found no lower unbroken path for any of 20 curves drawn at random.", "geometry_r2SCAN": {"vector_in_the_printed_cells_ang": [0.0, 4.007, 0.0], "its_length_ang": 4.007, "gap_between_the_atomic_planes_ang": 1.417}, "straight_path": {"highest_energy_mJ_per_m2": {"r2SCAN": 1735, "HSE06": 1696, "PBEsol": 1610, "LDA": 1712}, "agreement": "The methods agree on the sign. They span 125, or 7% of their mean size.", "its_share_of_the_vector": 0.5, "steepest_slope_r2SCAN_GPa": 14.76, "curve_r2SCAN": {"share_of_the_vector": [0.071, 0.143, 0.214, 0.286, 0.357, 0.429, 0.5], "energy_mJ_per_m2": [48.4, 197, 452, 810, 1227, 1588, 1735], "restoring_stress_GPa": [3.41, 7.02, 10.81, 13.98, 14.46, 9.75, 0.0], "expansion_along_the_normal_ang": [0.0, -0.01, 0.0, 0.02, 0.08, 0.14, 0.18], "gap_on_the_mesh_eV": [2.37, 2.24, 2.03, 1.72, 1.35, 0.83, 0.51], "shortest_distance_across_the_plane_ang": ["Se–Zn 2.46", "Se–Zn 2.49", "Se–Zn 2.55", "Se–Zn 2.64", "Se–Zn 2.78", "Se–Zn 2.96", "Se–Zn 3.15"]}, "at_the_highest_point_r2SCAN": {"on_the_coarser_mesh_mJ_per_m2": 1736, "nearest_inequivalent_atoms": [{"element": "Se", "height_ang": -3.61, "neighbours_ang": "2 Zn at 2.448, 2 Zn at 2.456", "bader_charge_e": -0.82}, {"element": "Zn", "height_ang": -2.19, "neighbours_ang": "2 Se at 2.456, 2 Se at 2.506", "bader_charge_e": 0.82}, {"element": "Se", "height_ang": -0.69, "neighbours_ang": "2 Zn at 2.506", "bader_charge_e": -0.93}, {"element": "Zn", "height_ang": 0.69, "neighbours_ang": "2 Se at 2.527", "bader_charge_e": 0.89}, {"element": "Se", "height_ang": 2.23, "neighbours_ang": "2 Zn at 2.464, 2 Zn at 2.527", "bader_charge_e": -0.78}, {"element": "Zn", "height_ang": 3.66, "neighbours_ang": "2 Se at 2.450, 2 Se at 2.464", "bader_charge_e": 0.82}], "cell_ang": [[4.007, 0.0, 0.0], [0.0, 4.007, 0.0], [0.0, -2.003, 22.846]], "atoms_ang": ["Zn 2.003 2.003 0.627", "Se 2.003 0.000 2.036", "Zn 0.000 0.000 3.460", "Se 0.000 2.003 4.869", "Zn 2.003 2.003 6.294", "Se 2.003 0.000 7.701", "Zn 0.000 0.000 9.121", "Se 0.000 2.003 10.626", "Zn 2.003 0.000 11.998", "Se 2.003 2.003 13.537", "Zn 0.000 2.003 14.972", "Se 0.000 0.000 16.383", "Zn 2.003 0.000 17.805", "Se 2.003 2.003 19.215", "Zn 0.000 2.003 20.639", "Se 0.000 0.000 22.049"]}}, "perfect_crystal_r2SCAN": {"space_group": "F-43m (216)", "unstrained_cell_to_which_the_indices_refer": {"a_ang": 5.667, "b_ang": 5.667, "c_ang": 5.667, "alpha": 90.0, "beta": 90.0, "gamma": 90.0}, "bulk_modulus_at_fixed_shape_and_sites_GPa": 65, "unstrained_gap_eV": 1.88, "atoms": [{"element": "Zn", "neighbours_ang": "4 Se at 2.454", "bader_charge_e": 0.84}, {"element": "Se", "neighbours_ang": "4 Zn at 2.454", "bader_charge_e": -0.84}]}, "run_times": ["r²SCAN relaxation of the perfect crystal, in the DFT code (2 atoms): 9 s on 8 vCPUs (AMD EPYC).", "a search of paths of slip on the learned potential PET-MAD (10 atoms): 32 s on 16 vCPUs (Intel Xeon).", "r²SCAN single points of the perfect crystal, in the DFT code (16 atoms): 29 s on 8 vCPUs (Intel Xeon).", "r²SCAN relaxations and single points along a slip, in the DFT code, 2 runs (16 atoms): 205 to 322 s each on 16 vCPUs (AMD EPYC, Intel Xeon 6975P-C).", "HSE06 single points on r²SCAN's structures, in the DFT code (16 atoms): 133 s on 16 vCPUs (Intel Xeon).", "PBEsol search for the perfect crystal's volume, in the DFT code (2 atoms): 4 s on 8 vCPUs (AMD EPYC).", "PBEsol single points on r²SCAN's structures, in the DFT code (16 atoms): 39 s on 16 vCPUs (AMD EPYC).", "LDA search for the perfect crystal's volume, in the DFT code (2 atoms): 4 s on 8 vCPUs (AMD EPYC).", "LDA single points on r²SCAN's structures, in the DFT code (16 atoms): 58 s on 16 vCPUs (Intel Xeon 6975P-C)."]}